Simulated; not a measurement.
{"property": "nucleation of a metal on a surface: a small cluster, flat against heaped", "metal": "Cu", "atoms": 5, "substrate": "bare α-MoO₃(010)", "series": ["Cu clusters on bare α-MoO₃(010), by the number of atoms", "Clusters of 5 atoms on bare α-MoO₃(010), by the metal", "Clusters of 5 Cu atoms, by the substrate"], "slab": "The slab was cut from the bulk crystal, with one double layer of octahedra, of which the lower Mo and two in three of their O are held. Its cell has 72 atoms. The face's indices are those of the setting Pbnm. The slab is one sheet. A metal can give electrons to this oxide's low empty band. Its energies would then depend more on the cell, the k-mesh and any self-trapping, which weren't tested here.", "method": "Plane-wave PAW DFT, with a dipole correction, a 2×2 k-mesh shifted off Γ and 0.03 eV of Gaussian smearing, from which the energies are extrapolated to none. r²SCAN+rVV10 (cutoff 570 eV) chose the structures. PBEsol (510 eV) and rev-vdW-DF2 (510 eV) relaxed those again wherever they give a value, with no wider search. All are on r²SCAN+rVV10's lattice. In the DFT code each final energy had a search for lower electronic states with collinear spins, which doesn't try every magnetic order. There is no spin–orbit, zero-point or thermal term, and no vibrations were calculated. The free atom is in each method's lowest state, which needn't be the real atom's.", "search": "The learned potentials PET-MAD-S v1.6.0 and PET-OMat-S v1.0.0 (with D3) and a third one relaxed 530 random, grown and altered starts, and any that split or came within 4.3 Å of its periodic image was dropped. r²SCAN+rVV10 at 450 eV on a 1×1 k-mesh shifted off Γ began to relax 24 of their low structures, and went on with 7, of which 2 had the full settings. A potential also chose some of the relaxations' steps, but every structure here ends on DFT's own forces (at most 0.06 eV/Å, or 0.08 in the other relaxed methods).", "definitions": "A cluster is heaped if an atom sits on top of others, or stands over 1.2 Å above one and clearly further from the slab, so an upright one counts. Any other is called flat, and can be tilted, puckered or even three-dimensional. Either may be a saddle. One under which a bond of the slab has parted counts apart, as reacted. Reactions, alloying and defects weren't searched for. But for their difference, the energies are of the lower of flat and heaped, and a positive binding is a gain.", "known_errors": "This method missed our own marks against measurements. In r²SCAN+rVV10, dimers' binding on metals had a median error of 47% (0.09 eV; always guessing the measured median gives 34%), too strong in 6 of 14, with the right sign in 10 of 11 changes over 0.1 eV. Lone atoms' binding, nearly all on metals, had a median error of 26% (0.53 eV; always guessing the measured median gives 15%), too strong in 21 of 26, with the right sign in 48 of 62 changes over 0.1 eV. Whether the flat cluster of six is the lower gave the observed wetting in 50 of 59 pairs, and wrongly said 'wets' in 9 and 'does not wet' in 0, while guessing that metals alone are wetted gets 50. No nitride, silica or passivated face was among these. A search of twice the effort from another seed, on 25 random pairs of this sort, ended over 0.1 eV lower for 8 of 129 structures and as much higher for 1 (by at most 1.2 eV, or 11% of that one's binding against free atoms). It found 6 forms that the first hadn't, and missed 3. With a denser mesh (and a metal one layer thicker) or a wider sheet, the binding per atom of 12 clusters of four against free atoms moved by at most 0.09 eV (2%). Heaped less flat moved by at most 0.11 eV (10% of its mean size), but for one case whose new search missed the lowest heap, by 2.0 eV.", "doubts": ["Some of these results are doubtful; see the notes after them."], "energies_eV": {"heaped less flat, for the whole cluster (positive if flat is lower)": {"r²SCAN+rVV10": -0.06, "PBEsol": -0.2, "rev-vdW-DF2": 0.08}, "binding per atom, against lone adatoms": {"r²SCAN+rVV10": 0.01, "PBEsol": 0.01, "rev-vdW-DF2": -0.08}, "binding of the last atom, against a lone adatom": {"r²SCAN+rVV10": -0.43, "PBEsol": -0.43, "rev-vdW-DF2": -0.7}, "energy per atom over the bulk metal": {"r²SCAN+rVV10": 1.1, "PBEsol": 1.06, "rev-vdW-DF2": 0.97}, "binding per atom, against free atoms": {"r²SCAN+rVV10": 3.04, "PBEsol": 3.02, "rev-vdW-DF2": 2.63}, "binding against two clusters, of 3 and 2 atoms": {"r²SCAN+rVV10": -0.31, "PBEsol": -0.07, "rev-vdW-DF2": -0.24}}, "agreement_on_the_sign": {"heaped less flat, for the whole cluster (positive if flat is lower)": "the methods disagree", "binding per atom, against lone adatoms": "too close to tell, as a value is within 0.04 eV of zero"}, "structures_in_r²SCAN+rVV10": {"surface_cell_ang": [[11.04, 0.0], [0.0, 11.71]], "flat": {"shape": "planar", "raised_atoms": 0, "distances_between_neighbours_ang": [2.3, 2.3, 2.38, 2.39, 2.41, 2.43, 2.89], "each_atom's_nearest_in_the_slab_ang": ["O 1.90", "O 1.84", "O 1.85", "O 1.99, O 1.99", "O 1.98, O 1.99"], "heights_over_the_clean_slab's_highest_atom_but_H_ang": [1.21, 1.06, 1.16, 0.89, 0.89], "largest_move_of_a_slab_atom_but_H_ang": 0.59, "bader_charge_e": 2.09, "atoms'_Hirshfeld_moments_muB": [-0.1, -0.2, -0.2, -0.2, -0.2], "moment_of_the_cell_muB": -1.0, "highest_filled_and_lowest_empty_level_on_the_mesh_from_the_vacuum_eV": [-5.47, -5.25], "binding_within_the_cluster_lifted_off_and_frozen_eV": 8.91, "binding_of_that_frozen_cluster_to_the_slab_eV": 6.23, "distance_to_its_periodic_image_ang": 6.2, "atoms_from_its_middle_ang": ["Cu 0.00 0.66 0.17", "Cu -2.42 0.88 0.02", "Cu 2.40 0.87 0.12", "Cu 1.45 -1.21 -0.15", "Cu -1.44 -1.20 -0.15"], "nearest_slab_atoms_ang": ["O -3.52 1.92 -1.01", "O 3.53 1.86 -0.96", "O -0.01 2.12 -1.06", "O -3.10 -1.86 -1.00", "O 0.01 -2.17 -1.11", "O 3.10 -1.95 -1.00", "O -0.02 -0.04 -2.79", "Mo 0.00 -1.81 -2.85", "Mo 3.67 1.77 -2.69", "Mo -3.67 2.12 -2.74", "O -3.62 -0.03 -2.89", "O 1.81 -2.01 -3.36", "Mo 0.00 2.20 -2.79", "O -1.82 -2.02 -3.37", "O 3.66 -0.05 -2.87", "Mo -3.63 -1.79 -2.66"]}, "heaped": {"shape": "three-dimensional", "raised_atoms": 4, "distances_between_neighbours_ang": [2.33, 2.33, 2.33, 2.37, 2.4, 2.4, 2.54, 2.62, 2.63], "each_atom's_nearest_in_the_slab_ang": ["O 1.96, O 1.96", "O 1.84", "O 1.83", "O 1.88, O 1.89, O 2.16", "O 3.81"], "heights_over_the_clean_slab's_highest_atom_but_H_ang": [0.92, 1.09, 1.08, -1.17, 2.9], "largest_move_of_a_slab_atom_but_H_ang": 0.44, "bader_charge_e": 2.32, "atoms'_Hirshfeld_moments_muB": [0.0, 0.0, 0.0, 0.0, 0.0], "moment_of_the_cell_muB": 1.0, "work_function_eV": 4.28, "binding_within_the_cluster_lifted_off_and_frozen_eV": 8.92, "binding_of_that_frozen_cluster_to_the_slab_eV": 6.28, "distance_to_its_periodic_image_ang": 8.7, "atoms_from_its_middle_ang": ["Cu -0.01 -1.37 -0.05", "Cu 1.19 0.71 0.13", "Cu -1.18 0.73 0.12", "Cu 0.01 0.08 -2.13", "Cu -0.01 -0.15 1.94"], "nearest_slab_atoms_ang": ["O -1.94 2.02 -0.93", "O 2.01 2.02 -0.87", "O 1.82 -0.03 -2.65", "O -1.80 -0.06 -2.65", "O 1.57 -2.13 -0.91", "O -1.60 -2.14 -0.90", "O -0.02 2.00 -3.12", "O 0.00 -2.07 -3.23", "Mo 1.91 2.04 -2.62", "Mo -1.85 -1.99 -2.61", "Mo -1.89 2.18 -2.68", "Mo 1.85 -2.12 -2.63", "O 0.00 -0.11 -5.31"]}}, "lone_adatom": {"binding_against_the_free_atom_eV": {"r²SCAN+rVV10": 3.03, "PBEsol": 3.0, "rev-vdW-DF2": 2.71}, "in_r²SCAN+rVV10": {"each_atom's_nearest_in_the_slab_ang": ["O 1.82, O 1.84"], "heights_over_the_clean_slab's_highest_atom_but_H_ang": [0.73], "largest_move_of_a_slab_atom_but_H_ang": 0.28, "bader_charge_e": 0.87, "atoms'_Hirshfeld_moments_muB": [0.0], "moment_of_the_cell_muB": 1.0, "highest_filled_and_lowest_empty_level_on_the_mesh_from_the_vacuum_eV": [-6.0, -5.76]}}, "free_atom's_unpaired_electrons": {"r²SCAN+rVV10": 1.0, "PBEsol": 1.0, "rev-vdW-DF2": 1.0, "HSE06+D3(BJ)": 1.0}, "bulk_metal_cohesive_energy_eV": {"r²SCAN+rVV10": 4.14, "PBEsol": 4.08, "rev-vdW-DF2": 3.6}, "clean_slab_in_r²SCAN+rVV10": {"band_edges_from_the_vacuum_on_a_2x2_mesh_through_Gamma_eV": [-8.91, -6.58]}, "other_runs": "Those of the lone adatom, the clean slab and the other references are in this pair's record of two atoms, and each smaller cluster's in its own.", "notes_on_the_results": {"doubts": ["Under the flat cluster of 4, a slab atom over 4.5 Å away moved by 0.5 Å, so its energy may include a change of the surface itself.", "Under the heaped cluster of 4, a slab atom over 4.5 Å away moved by 0.4 Å, so its energy may include a change of the surface itself.", "Under the flat cluster, a slab atom over 4.5 Å away moved by 0.5 Å, so its energy may include a change of the surface itself.", "An atom of the heaped cluster lies 1.2 Å below the slab's highest atom but H, and so in the surface or a hollow of it.", "The lowest clusters of 2, 3 and 4 lie at another depth than this size's, by over 1.5 Å. So a binding that counts from such a one includes a change of place, and can be large and of either sign.", "The program questioned the state or energy of the lone adatom in r²SCAN+rVV10 (unconfirmed_state), the lone adatom in HSE06+D3(BJ) (dispersion_reference_change, gap_may_close, unconfirmed_state), the flat cluster of 4 in HSE06+D3(BJ) (dispersion_reference_change, gap_may_close), the heaped cluster of 4 in HSE06+D3(BJ) (dispersion_reference_change, gap_may_close), the flat cluster in r²SCAN+rVV10 (unconfirmed_state) and the clean slab in HSE06+D3(BJ) (dispersion_reference_change)."]}, "run_times": ["relaxations with a learned potential, and not DFT, 5 runs (77 atoms): 2 to 21 s each on one shared H100.", "search for a cluster's structures on the learned potential PET-MAD-S v1.6.0 (77 atoms): 1,318 s on 8 vCPUs (AMD EPYC).", "search for a cluster's structures on the learned potential PET-OMat-S v1.0.0 (77 atoms): 547 s on 8 vCPUs (AMD EPYC).", "r²SCAN+rVV10 points of a first look at a cluster, in the DFT code, 11 runs (77 atoms): 121 to 313 s each on 8 vCPUs (AMD EPYC, AMD EPYC 9755, Intel Xeon).", "r²SCAN+rVV10 points of a first look at a cluster (first steps chosen on PET-MAD-S v1.6.0, corrected to them), in the DFT code, 8 runs (77 atoms): 154 to 420 s each on 8 vCPUs (AMD EPYC, AMD EPYC 9755, Intel Xeon).", "r²SCAN+rVV10 points of a first look at a cluster (first steps chosen on PET-OMat-S v1.0.0, corrected to them), in the DFT code, 5 runs (77 atoms): 186 to 381 s each on 8 vCPUs (AMD EPYC 9755, Intel Xeon).", "r²SCAN+rVV10 points that relax a cluster (first steps chosen on PET-OMat-S v1.0.0, corrected to them), in the DFT code, 2 runs (77 atoms): 441 to 1,230 s each on 8 vCPUs (AMD EPYC, Intel Xeon).", "r²SCAN+rVV10 points that relax a cluster (first steps chosen on PET-MAD-S v1.6.0, corrected to them), in the DFT code, 4 runs (77 atoms): 353 to 970 s each on 8 vCPUs (AMD EPYC, AMD EPYC 9755).", "r²SCAN+rVV10 points that relax a cluster, in the DFT code (77 atoms): 874 s on 8 vCPUs (AMD EPYC 9755).", "r²SCAN+rVV10 points that relax a cluster, with the search for lower states (first steps chosen on PET-MAD-S v1.6.0, corrected to them), in the DFT code (77 atoms): 921 s on 16 vCPUs (AMD EPYC).", "r²SCAN+rVV10 points that relax a cluster, with the search for lower states, in the DFT code, 2 runs (77 atoms): 1,046 to 1,661 s each on 16 vCPUs (Intel Xeon, Intel Xeon 6975P-C).", "PBEsol points that relax a cluster, with the search for lower states (first steps chosen on PET-MAD-S v1.6.0, corrected to them), in the DFT code (77 atoms): 525 s on 16 vCPUs (Intel Xeon 6975P-C).", "rev-vdW-DF2 points that relax a cluster, with the search for lower states (first steps chosen on PET-MAD-S v1.6.0, corrected to them), in the DFT code (77 atoms): 625 s on 16 vCPUs (AMD EPYC).", "r²SCAN+rVV10 single points of a cluster lifted off its slab, with the search for lower states, in the DFT code, 2 runs (5 atoms): 146 to 399 s each on 8 vCPUs (AMD EPYC, Intel Xeon).", "PBEsol points that relax a cluster, with the search for lower states, in the DFT code (77 atoms): 610 s on 16 vCPUs (Intel Xeon).", "rev-vdW-DF2 points that relax a cluster, with the search for lower states, in the DFT code (77 atoms): 1,438 s on 16 vCPUs (Intel Xeon)."]}